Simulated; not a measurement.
{"series": "Single impacts of Xe on bare Pt(111), at 45° from the normal, aimed at point 19 of an evenly scattered sequence", "what_changes": "the impact's energy", "about": "These values are gathered from the members' own records, and the series may have further members that aren't given here. A pair of members is compared in the methods that have both. The methods disagree on it if two put it in opposite orders, each by more than any stated margin, and it's otherwise too close to tell if one is within that margin. Signs are counted likewise. A percentage is null where the mean size is within the margin. Agreement between methods doesn't show that they're right.", "quantities": [{"quantity": "the share of its energy that the projectile takes away, in %", "methods_and_checks": ["Each value is from one trajectory of a neutral atom into a slab at rest, by Born–Oppenheimer dynamics in VASP in the functional that is named. In r²SCAN this method passed our check against measured scattering and trapping of noble gases on Pt and W, which doesn't test damage or sputtering. The periodic cells are small, which can change what leaves and the damage. Such cells were tested against much larger ones with Ar, on a learned potential. Where either cell lost an atom off its top, both lost as many in about 70%. The counts of broken bonds differed by 28% of their mean. Bonds are judged by distance."], "members": [{"member": "4 eV", "note": "In r²SCAN: The Xe is reflected, and keeps 2.34 eV (58.6% of its energy). Nothing else leaves within 473 fs. No bond is left broken or new.", "r²SCAN": 58.6}, {"member": "6.8 eV", "note": "In r²SCAN: The Xe is reflected, and keeps 3.93 eV (57.7% of its energy). Nothing else leaves within 413 fs. No bond is left broken or new.", "r²SCAN": 57.7}, {"member": "14.3 eV", "note": "In r²SCAN: The Xe is reflected, and keeps 8.24 eV (57.6% of its energy). Nothing else leaves within 328 fs. No bond is left broken or new.", "r²SCAN": 57.6}]}, {"quantity": "the projectile's greatest depth beneath the host's highest atom, in Å", "methods_and_checks": ["Each value is from one trajectory of a neutral atom into a slab at rest, by Born–Oppenheimer dynamics in VASP in the functional that is named. In r²SCAN this method passed our check against measured scattering and trapping of noble gases on Pt and W, which doesn't test damage or sputtering."], "members": [{"member": "4 eV", "r²SCAN": -1.98}, {"member": "6.8 eV", "r²SCAN": -1.82}, {"member": "14.3 eV", "r²SCAN": -1.58}]}, {"quantity": "the greatest kinetic energy of any of the slab's atoms, in eV", "methods_and_checks": ["Each value is from one trajectory of a neutral atom into a slab at rest, by Born–Oppenheimer dynamics in VASP in the functional that is named. In r²SCAN this method passed our check against measured scattering and trapping of noble gases on Pt and W, which doesn't test damage or sputtering."], "members": [{"member": "4 eV", "r²SCAN": 0.49}, {"member": "6.8 eV", "r²SCAN": 1.06}, {"member": "14.3 eV", "r²SCAN": 2.39}]}, {"quantity": "the potential energy at the step with the greatest force on the projectile, in eV", "methods_and_checks": ["Single points in VASP on structures from one r²SCAN trajectory for each member, counted from the slab at rest and the projectile far away. All the methods share those structures, and what an impact leaves is partly chance, so their agreement doesn't make a jump between members a trend. No such energy has been checked against a measurement."], "members": [{"member": "4 eV", "r²SCAN": 1.55, "r²SCAN+rVV10": 1.23, "PBEsol": 1.07, "RPBE": 2.3}, {"member": "6.8 eV", "r²SCAN": 2.43, "r²SCAN+rVV10": 2.1, "PBEsol": 1.87, "RPBE": 3.22}, {"member": "14.3 eV", "r²SCAN": 4.5, "r²SCAN+rVV10": 4.16, "PBEsol": 3.82, "RPBE": 5.39}], "agreement": {"margin": 0.2, "all methods": {"on_each_member's_sign": {"agree": 3, "disagree": 0}, "on_each_pair's_order": {"agree": 3, "disagree": 0}}, "r²SCAN+rVV10 against r²SCAN": {"on_each_member's_sign": {"agree": 3, "disagree": 0}, "on_each_pair's_order": {"agree": 3, "disagree": 0}, "mean_difference": -0.33, "mean_absolute_difference_as_percent_of_the_mean_size": 11.7, "mean_absolute_difference_in_changes_between_members_as_percent_of_their_mean_size": 0.7}, "PBEsol against r²SCAN": {"on_each_member's_sign": {"agree": 3, "disagree": 0}, "on_each_pair's_order": {"agree": 3, "disagree": 0}, "mean_difference": -0.573, "mean_absolute_difference_as_percent_of_the_mean_size": 20.3, "mean_absolute_difference_in_changes_between_members_as_percent_of_their_mean_size": 6.8}, "RPBE against r²SCAN": {"on_each_member's_sign": {"agree": 3, "disagree": 0}, "on_each_pair's_order": {"agree": 3, "disagree": 0}, "mean_difference": 0.81, "mean_absolute_difference_as_percent_of_the_mean_size": 28.7, "mean_absolute_difference_in_changes_between_members_as_percent_of_their_mean_size": 4.7}}}]}